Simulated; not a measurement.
{"series": "The midpoint of the slip by 1/6[1 1 -2] on (1 1 1) in fcc Cu(1−x)Al(x)", "what_changes": "the composition", "about": "These values are gathered from the members' own records, and the series may have further members that aren't given here. A pair of members is compared in the methods that have both. The methods disagree on it if two put it in opposite orders, each by more than any stated margin, and it's otherwise too close to tell if one is within that margin. Signs are counted likewise. A percentage is null where the mean size is within the margin. Agreement between methods doesn't show that they're right.", "quantities": [{"quantity": "the fault's energy, in mJ/m²", "methods_and_checks": ["r²SCAN relaxed a member in the DFT code, with plane waves and PAW, and any other functional is a single point on that structure, scaled to its own volume but for HSE06 and TASK. The energy of slip hasn't been checked against measurements."], "members": [{"member": "x = 0", "r2SCAN": 185.0, "PBEsol": 190.0, "RPBE": 151.0}, {"member": "x = 0.083", "note": "Its 3 quasirandom cells span 0.8 mJ/m².", "r2SCAN": 160.0, "PBEsol": 162.0, "RPBE": 135.0}, {"member": "x = 0.167", "note": "Its 3 quasirandom cells span 7.4 mJ/m².", "r2SCAN": 146.0, "PBEsol": 145.0, "RPBE": 126.0}], "agreement": {"margin": 3.0, "all methods": {"on_each_member's_sign": {"agree": 3, "disagree": 0}, "on_each_pair's_order": {"agree": 3, "disagree": 0}}, "PBEsol against r2SCAN": {"on_each_member's_sign": {"agree": 3, "disagree": 0}, "on_each_pair's_order": {"agree": 3, "disagree": 0}, "mean_difference": 2.0, "mean_absolute_difference_as_percent_of_the_mean_size": 1.6, "mean_absolute_difference_in_changes_between_members_as_percent_of_their_mean_size": 15.4}, "RPBE against r2SCAN": {"on_each_member's_sign": {"agree": 3, "disagree": 0}, "on_each_pair's_order": {"agree": 3, "disagree": 0}, "mean_difference": -26.3, "mean_absolute_difference_as_percent_of_the_mean_size": 16.1, "mean_absolute_difference_in_changes_between_members_as_percent_of_their_mean_size": 35.9}}}]}